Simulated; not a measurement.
{"material": "I4/mcm Nb₅Si₃(110) on P4₂/mnm MgF₂(100)", "family": "metals on semiconductors and insulators", "design": {"substrate": "MgF2", "film": "Nb5Si3", "fit": 1}, "method": "One abrupt interface between two stoichiometric slabs in vacuum, at 0 K, with the film strained to the substrate. Indices are on the axes of each space group's standard setting. Each crystal was relaxed beforehand in r²SCAN+rVV10 in VASP. The learned potential PET-MAD ranked its faces and endings, and with D3 chose the arrangement, and but for magnetic metals and some other magnets set the film's thinning and inner displacements and each slab's far face, which DFT holds as they are. r²SCAN+rVV10 in our DFT code (PAW, 480 eV, dipole correction) relaxed up to 6 Å on each side of the interface, and the same atoms of each slab alone, for up to three pairs of endings. The values are those of the pair with the highest work of separation less the cost of its two cuts, which is the potential's less what the bare slabs gain in DFT. Band edges are those of the unstrained bulk crystals in HSE06, plus any spin–orbit shift from r²SCAN in VASP, lined up by the atoms' potentials in each slab's middle, and followed to the interface along any field there.", "check_against_measurements": {"summary": "The barriers were compared with published measurements on 249 pairs, whatever face was measured and with a pair's two barriers related by its measured gap, and were 0.45 eV off for electrons and 0.53 for holes (root mean square), with the largest misses on wide gaps. Their differences between two substrates under one metal beat predicting none, though for electrons only narrowly without the gaps of over 5 eV, but those between two metals on one substrate didn't: they were 0.44 eV off against 0.38, though 70% of those measured at 0.2 eV or more had the right sign. The works were compared with those of 62 pairs, mostly from liquid drops on ceramics or glass and then raised by 28% (the median by which the solid metals' calculated surface energies exceed their liquids' measured surface tensions), and were 0.76 J/m² too high on average, most of all on nitrides, SiC and diamond, and their differences were worse than predicting none (1.04 against 0.54 J/m²). The dipole is unchecked. Where two metals' barriers were calculated to differ by 0.65 eV or more, the measured difference was typically a third of that, so a ranking of metals is the calculation's, and may not hold in real contacts. The 25 electron barriers that were calculated at 0.6 eV or less, with 1.5 eV or more for holes, were 0.5 eV too low on average. About a fifth of the library was added after this comparison: most of its magnets, ordered alloys and semimetals, every crystal of over 24 atoms, and those with Pr, Nd or a noble gas. Eleven electron barriers with those metals, seven of them Cr's, were then 0.77 eV off, or 0.43 without Cr on BN, which was 2.2 eV too low. Three more were stopped unfinished.", "properties": {"electron barrier": {"bar": "missed, with an error in a change of substrate of 0.63 eV, against a bar of 0.40 and 1.31 for predicting no change", "least_change_taken_as_resolved": "0.65 eV"}, "hole barrier": {"bar": "missed, with an error in a change of substrate of 0.80 eV, against a bar of 0.40 and 1.71 for predicting no change", "least_change_taken_as_resolved": "0.8 eV"}}, "failed": {"a barrier's change between two metals on one substrate": "an error of 0.44 eV, against a bar of 0.40 and 0.38 for predicting no change", "work of separation": "an error in a change of 1.04 J/m², against a bar of 0.45 and 0.54 for predicting no change"}}, "known_limit": "Against measurements of liquid metals on crystals with a gap, this method's works of separation did worse than predicting no change. They are those of ideal, clean faces, and can be many times the measured ones, above all on diamond, SiC and nitrides.", "warnings": ["Nothing tests how far the two crystals would react in time, or whether this interface could be grown. Other faces, endings or oxygen contents can give very different values."], "substrate": {"formula": "MgF2", "space_group": "P4_2/mnm", "lattice_lengths_A": [4.586, 4.586, 3.027], "face": "(100)", "cells_in_the_ending": 1, "outer_planes_before_relaxing": "F, Mg at 0.9 Å, F at 1.8 Å, F at 2.3 Å", "on_the_relaxed_bare_face": "each element's outermost atom lies at a depth of 0.0 Å for F and 1.0 Å for Mg", "hse06_gap_eV": 9.63, "r2scan_rvv10_gap_without_spin_orbit_coupling_eV": 8.14, "spin_orbit_coupling_included": false, "bare_ionisation_energy_eV": 11.62, "bare_electron_affinity_eV": 1.99}, "film": {"formula": "Nb5Si3", "space_group": "I4/mcm", "lattice_lengths_A": [10.031, 10.031, 5.051], "face": "(110)", "cells_in_the_ending": 1, "outer_planes_before_relaxing": "Nb₂, Nb₂Si at 1.0 Å, Si₂ at 2.1 Å", "on_the_relaxed_bare_face": "each element's outermost atom lies at a depth of 0.0 Å for Nb and 0.6 Å for Si", "note": "The lattice lengths are the unstrained crystal's, and the bare levels the strained film's.", "bare_work_function_eV": 4.01}, "fit": "2 cells of Nb₅Si₃(110) on 5 of MgF₂(100), with [1-1-1] along [012], in 69.4 Å² and 184 atoms; the film is strained by +1.3% and −4.4% in the plane and +1.1% along its normal", "values": {"electron_barrier_eV": 2.27, "hole_barrier_eV": 7.36, "work_of_separation_J_per_m2": 0.77, "shortest_distance_across_A": 2.15, "interface_dipole_eV": -0.25}, "standard_errors": {}, "definitions": {"electron_barrier_eV": "The substrate's conduction edge less the Fermi level.", "hole_barrier_eV": "The Fermi level less the substrate's valence edge.", "work_of_separation_J_per_m2": "The energy to part the interface into two relaxed slabs, with the film still strained.", "shortest_distance_across_A": "The shortest distance between an atom of the substrate and one of the film.", "interface_dipole_eV": "How far joining raises the film's levels against the substrate's, from where a common vacuum level puts them."}, "search": ["the learned potential PET-MAD, with D3's dispersion, relaxed 30 placings of 3 pairs of endings, and has a work of separation of 0.85 J/m² for this one", "MgF₂ ends, before relaxing and in one cell of its face, in F, Mg at 0.9 Å, F at 1.8 Å, F at 2.3 Å", "Nb₅Si₃ ends, before relaxing and in one cell of its face, in Nb₂, Nb₂Si at 1.0 Å, Si₂ at 2.1 Å"], "other_endings": ["in the same DFT with Nb₅Si₃ ending in Nb₂Si₂, Nb₂ at 1.5 Å, Nb₂Si at 2.5 Å, which ranks 0.22 J/m² behind: electron barrier 2.38 eV, hole barrier 7.26 eV, dipole +0.07 eV and work of separation 0.54 J/m², with a bare work function of 4.43 eV for Nb₅Si₃ and Nb–F nearest across (its joined cell's furthest atom, of F, moved 0.35 Å)", "in the same DFT with Nb₅Si₃ ending in Si₂, Nb₂Si at 1.1 Å, Nb₂ at 2.1 Å, which ranks 0.54 J/m² behind: electron barrier 2.43 eV, hole barrier 7.21 eV, dipole +0.35 eV and work of separation 0.30 J/m², with a bare work function of 4.76 eV for Nb₅Si₃ and Si–F nearest across (its joined cell's furthest atom, of F, moved 0.51 Å)"], "bonding": "shortest distance across 2.15 Å (Nb–F, the film's atom first); contacts within 1.17 times their covalent radii and 0.7 Å of both atoms' shortest: Nb–F 5.8 per nm² at 2.15–2.34 Å", "structure": {"cell_A": [[-6.053, 4.586, 0.0], [-3.027, -9.173, 0.0], [0.0, 0.0, 46.08]], "symbols": "F Mg F F Mg F F Mg F F Mg F F Mg F F Mg F F Mg F F Mg F F Mg F F Mg F F Mg F F Mg F F Mg F F Mg F F Mg F F Mg F F Mg F F Mg F F Mg F F Mg F F Mg F F Mg F F Mg F F Mg F F Mg F F Mg F F Mg F F Mg F F Mg F F Mg F F Mg F F Mg F F Mg F F Mg F F Mg F F Mg F F Mg F F Mg F F Mg F F Mg F Nb Nb Si Si Nb Nb Si Nb Nb Si Si Nb Nb Si Nb Nb Nb Nb Si Si Nb Nb Si Nb Nb Si Si Nb Nb Si Nb Nb Nb Nb Si Si Nb Nb Si Nb Nb Si Si Nb Nb Si Nb Nb Nb Nb Si Si Nb Nb Si Nb Nb Si Si Nb Nb Si Nb Nb", "substrate_atoms": 120, "positions_from_the_learned_potential_A": [[-6.05, -2.95, 6.73], [-4.54, -2.35, 7.71], [-6.05, -1.28, 8.56], [-4.54, -3.63, 9.17], [-6.05, -4.58, 10.05], [-4.54, -0.93, 10.94], [-6.05, -3.21, 11.46], [-4.54, -2.29, 12.36], [-6.05, -1.39, 13.26], [-4.54, -3.68, 13.75], [-6.05, -4.59, 14.65], [-4.54, -0.9, 15.56], [-6.05, -3.2, 16.04], [-4.54, -2.29, 16.95], [-6.05, -1.39, 17.85], [-4.54, -3.68, 18.33], [-6.05, -4.59, 19.24], [-4.55, -0.93, 20.14], [-6.07, -3.26, 20.75], [-4.54, -2.3, 21.54], [-6.03, -1.34, 22.49], [-4.48, -3.59, 23.1], [-6.11, -4.5, 23.78], [-4.35, -0.9, 24.64], [-6.05, 1.64, 6.73], [-4.54, 2.24, 7.71], [-6.05, 3.31, 8.56], [-4.54, 0.95, 9.17], [-6.05, 0.0, 10.05], [-7.57, -5.51, 10.94], [-6.05, 1.37, 11.46], [-4.54, 2.29, 12.36], [-6.05, 3.2, 13.26], [-4.54, 0.9, 13.75], [-6.05, 0.0, 14.65], [-7.57, -5.49, 15.56], [-6.05, 1.39, 16.04], [-4.54, 2.29, 16.95], [-6.05, 3.2, 17.85], [-4.54, 0.9, 18.33], [-6.05, 0.0, 19.24], [-7.56, -5.51, 20.14], [-6.06, 1.31, 20.72], [-4.54, 2.3, 21.52], [-6.06, 3.24, 22.38], [-4.55, 1.03, 23.05], [-6.03, 0.03, 24.0], [-4.64, 3.4, 24.64], [-3.03, -2.95, 6.73], [-1.51, -2.35, 7.71], [-3.03, -1.28, 8.56], [-1.51, -3.63, 9.17], [-3.03, -4.58, 10.05], [-1.51, -0.93, 10.94], [-3.03, -3.21, 11.46], [-1.51, -2.29, 12.36], [-3.03, -1.39, 13.26], [-1.51, -3.68, 13.75], [-3.03, -4.59, 14.65], [-1.51, -0.9, 15.56], [-3.03, -3.2, 16.04], [-1.51, -2.29, 16.95], [-3.03, -1.39, 17.85], [-1.51, -3.68, 18.33], [-3.03, -4.59, 19.24], [-1.51, -0.94, 20.14], [-3.03, -3.28, 20.72], [-1.52, -2.33, 21.55], [-3.03, -1.33, 22.31], [-1.54, -3.62, 23.21], [-3.03, -4.7, 24.0], [-1.57, -0.91, 24.52], [-3.03, 1.64, 6.73], [-4.54, -6.94, 7.71], [-6.05, -5.86, 8.56], [-1.51, 0.95, 9.17], [-3.03, 0.0, 10.05], [-4.54, -5.51, 10.94], [-3.03, 1.37, 11.46], [-4.54, -6.88, 12.36], [-6.05, -5.97, 13.26], [-1.51, 0.9, 13.75], [-3.03, 0.0, 14.65], [-4.54, -5.49, 15.56], [-3.03, 1.39, 16.04], [-4.54, -6.88, 16.95], [-6.05, -5.97, 17.85], [-1.51, 0.9, 18.33], [-3.03, 0.0, 19.24], [-4.54, -5.49, 20.15], [-3.01, 1.33, 20.73], [-4.53, -6.83, 21.53], [-6.07, -5.89, 22.41], [-4.48, -8.05, 23.09], [-2.96, 0.03, 23.65], [-4.72, -5.48, 24.75], [-3.03, -7.53, 6.73], [-7.57, -2.35, 7.71], [-3.03, -5.86, 8.56], [-7.57, -3.63, 9.17], [-3.03, -9.17, 10.05], [-7.57, -0.93, 10.94], [-3.03, -7.8, 11.46], [-7.57, -2.29, 12.36], [-3.03, -5.97, 13.26], [-7.57, -3.68, 13.75], [0.0, 0.0, 14.65], [-7.57, -0.9, 15.56], [-3.03, -7.78, 16.04], [-7.57, -2.29, 16.95], [-3.03, -5.97, 17.85], [-7.57, -3.68, 18.33], [0.0, 0.0, 19.24], [-7.56, -0.91, 20.16], [-3.02, -7.8, 20.7], [-7.57, -2.25, 21.56], [-3.02, -5.9, 22.47], [-7.66, -3.6, 23.07], [-6.08, 4.5, 23.85], [-7.47, -1.17, 24.72], [-2.76, -4.69, 39.31], [-3.5, -6.96, 39.31], [-3.06, 1.8, 39.35], [-7.74, -4.27, 39.35], [-5.56, -5.0, 38.06], [-6.75, -2.05, 38.06], [-3.13, -5.82, 37.01], [-8.57, -3.99, 36.82], [-2.23, 1.52, 36.82], [-6.16, -3.53, 35.9], [-5.4, -1.23, 35.9], [-4.54, -5.34, 34.84], [-7.77, -1.71, 34.84], [-3.88, -8.11, 34.66], [-7.5, -4.34, 33.76], [-3.3, 1.88, 33.76], [-3.51, -6.96, 32.29], [-2.75, -4.67, 32.29], [-5.38, -5.06, 32.29], [-6.93, -1.99, 32.29], [-3.29, 1.88, 30.85], [-7.51, -4.35, 30.86], [-3.88, -8.12, 29.95], [-7.81, -1.7, 29.71], [-4.5, -5.35, 29.7], [-5.43, -1.23, 28.74], [-6.16, -3.52, 28.79], [-2.26, 1.48, 27.78], [-8.53, -4.0, 27.78], [-3.11, -5.83, 27.4], [-6.72, -2.16, 26.64], [-5.58, -4.93, 26.71], [-1.25, -0.1, 39.31], [-1.99, -2.37, 39.31], [-4.57, -2.79, 39.35], [-6.23, 0.32, 39.35], [-4.05, -0.41, 38.06], [-5.24, 2.53, 38.06], [-1.62, -1.24, 37.01], [-7.05, 0.59, 36.82], [-3.74, -3.06, 36.82], [-4.64, 1.06, 35.9], [-6.91, -5.82, 35.9], [-3.03, -0.75, 34.84], [-6.26, 2.87, 34.84], [-2.37, -3.53, 34.66], [-5.99, 0.24, 33.76], [-4.81, -2.7, 33.76], [-2.0, -2.38, 32.29], [-1.24, -0.09, 32.29], [-3.87, -0.48, 32.29], [-5.42, 2.6, 32.29], [-4.8, -2.7, 30.85], [-5.99, 0.24, 30.85], [-2.36, -3.53, 29.94], [-6.28, 2.88, 29.7], [-3.01, -0.76, 29.71], [-6.9, -5.82, 28.75], [-4.65, 1.07, 28.77], [-3.76, -3.04, 27.79], [-7.01, 0.63, 27.73], [-1.6, -1.24, 27.34], [-5.06, 2.52, 26.64], [-4.18, -0.38, 26.71]], "relaxed_positions_A": [[-6.05, -2.95, 6.73], [-4.54, -2.35, 7.71], [-6.05, -1.28, 8.56], [-4.54, -3.63, 9.17], [-6.05, -4.58, 10.05], [-4.54, -0.93, 10.94], [-6.05, -3.21, 11.46], [-4.54, -2.29, 12.36], [-6.05, -1.39, 13.26], [-4.54, -3.68, 13.75], [-6.05, -4.59, 14.65], [-4.54, -0.9, 15.56], [-6.05, -3.2, 16.04], [-4.54, -2.29, 16.95], [-6.05, -1.39, 17.85], [-4.54, -3.68, 18.33], [-6.05, -4.59, 19.24], [-4.55, -0.94, 20.11], [-6.07, -3.24, 20.71], [-4.54, -2.29, 21.56], [-6.03, -1.32, 22.45], [-4.49, -3.6, 23.07], [-6.12, -4.53, 23.77], [-4.38, -0.91, 24.64], [-6.05, 1.64, 6.73], [-4.54, 2.24, 7.71], [-6.05, 3.31, 8.56], [-4.54, 0.95, 9.17], [-6.05, 0.0, 10.05], [-7.57, -5.51, 10.94], [-6.05, 1.37, 11.46], [-4.54, 2.29, 12.36], [-6.05, 3.2, 13.26], [-4.54, 0.9, 13.75], [-6.05, 0.0, 14.65], [-7.57, -5.49, 15.56], [-6.05, 1.39, 16.04], [-4.54, 2.29, 16.95], [-6.05, 3.2, 17.85], [-4.54, 0.9, 18.33], [-6.05, 0.0, 19.24], [-7.56, -5.52, 20.11], [-6.06, 1.33, 20.69], [-4.55, 2.3, 21.53], [-6.06, 3.27, 22.34], [-4.54, 1.0, 23.02], [-6.04, 0.01, 23.97], [-4.6, 3.42, 24.62], [-3.03, -2.95, 6.73], [-1.51, -2.35, 7.71], [-3.03, -1.28, 8.56], [-1.51, -3.63, 9.17], [-3.03, -4.58, 10.05], [-1.51, -0.93, 10.94], [-3.03, -3.21, 11.46], [-1.51, -2.29, 12.36], [-3.03, -1.39, 13.26], [-1.51, -3.68, 13.75], [-3.03, -4.59, 14.65], [-1.51, -0.9, 15.56], [-3.03, -3.2, 16.04], [-1.51, -2.29, 16.95], [-3.03, -1.39, 17.85], [-1.51, -3.68, 18.33], [-3.03, -4.59, 19.24], [-1.51, -0.95, 20.12], [-3.03, -3.26, 20.69], [-1.52, -2.32, 21.58], [-3.03, -1.29, 22.3], [-1.54, -3.63, 23.15], [-3.02, -4.7, 24.02], [-1.55, -0.96, 24.5], [-3.03, 1.64, 6.73], [-4.54, -6.94, 7.71], [-6.05, -5.86, 8.56], [-1.51, 0.95, 9.17], [-3.03, 0.0, 10.05], [-4.54, -5.51, 10.94], [-3.03, 1.37, 11.46], [-4.54, -6.88, 12.36], [-6.05, -5.97, 13.26], [-1.51, 0.9, 13.75], [-3.03, 0.0, 14.65], [-4.54, -5.49, 15.56], [-3.03, 1.39, 16.04], [-4.54, -6.88, 16.95], [-6.05, -5.97, 17.85], [-1.51, 0.9, 18.33], [-3.03, 0.0, 19.24], [-4.54, -5.5, 20.12], [-3.01, 1.35, 20.69], [-4.53, -6.83, 21.54], [-6.06, -5.88, 22.36], [-4.48, -8.08, 23.05], [-2.96, 0.03, 23.7], [-4.71, -5.45, 24.75], [-3.03, -7.53, 6.73], [-7.57, -2.35, 7.71], [-3.03, -5.86, 8.56], [-7.57, -3.63, 9.17], [-3.03, -9.17, 10.05], [-7.57, -0.93, 10.94], [-3.03, -7.8, 11.46], [-7.57, -2.29, 12.36], [-3.03, -5.97, 13.26], [-7.57, -3.68, 13.75], [0.0, 0.0, 14.65], [-7.57, -0.9, 15.56], [-3.03, -7.78, 16.04], [-7.57, -2.29, 16.95], [-3.03, -5.97, 17.85], [-7.57, -3.68, 18.33], [0.0, 0.0, 19.24], [-7.57, -0.92, 20.14], [-3.02, -7.78, 20.66], [-7.57, -2.25, 21.58], [-3.03, -5.89, 22.45], [-7.65, -3.61, 23.02], [-6.07, 4.51, 23.87], [-7.47, -1.16, 24.7], [-2.76, -4.7, 39.38], [-3.5, -6.97, 39.38], [-3.06, 1.78, 39.42], [-7.74, -4.29, 39.42], [-5.56, -5.02, 38.13], [-6.75, -2.07, 38.13], [-3.13, -5.84, 37.08], [-8.56, -4.01, 36.89], [-2.23, 1.51, 36.89], [-6.15, -3.54, 35.97], [-5.4, -1.25, 35.97], [-4.54, -5.36, 34.91], [-7.77, -1.73, 34.91], [-3.88, -8.13, 34.74], [-7.5, -4.36, 33.83], [-3.29, 1.86, 33.83], [-3.51, -6.98, 32.36], [-2.75, -4.69, 32.36], [-5.38, -5.08, 32.36], [-6.93, -2.01, 32.36], [-3.32, 1.88, 30.89], [-7.48, -4.37, 30.89], [-3.89, -8.13, 30.0], [-7.8, -1.71, 29.74], [-4.51, -5.37, 29.73], [-5.42, -1.25, 28.79], [-6.15, -3.54, 28.81], [-2.28, 1.46, 27.82], [-8.52, -4.02, 27.84], [-3.11, -5.85, 27.47], [-6.69, -2.15, 26.67], [-5.6, -4.96, 26.74], [-1.24, -0.12, 39.38], [-1.98, -2.39, 39.38], [-4.57, -2.8, 39.42], [-6.22, 0.3, 39.42], [-4.05, -0.43, 38.13], [-5.23, 2.52, 38.13], [-1.61, -1.25, 37.08], [-7.05, 0.57, 36.89], [-3.74, -3.08, 36.89], [-4.64, 1.04, 35.97], [-6.91, -5.84, 35.97], [-3.03, -0.77, 34.91], [-6.25, 2.86, 34.91], [-2.37, -3.54, 34.74], [-5.98, 0.22, 33.83], [-4.81, -2.72, 33.83], [-1.99, -2.4, 32.36], [-1.23, -0.11, 32.36], [-3.87, -0.49, 32.36], [-5.41, 2.58, 32.36], [-4.82, -2.72, 30.89], [-5.96, 0.21, 30.88], [-2.35, -3.55, 29.99], [-6.28, 2.86, 29.72], [-3.0, -0.78, 29.72], [-6.9, -5.84, 28.79], [-4.64, 1.05, 28.8], [-3.78, -3.06, 27.86], [-6.98, 0.62, 27.78], [-1.59, -1.25, 27.37], [-5.02, 2.49, 26.67], [-4.23, -0.42, 26.73]], "largest_force_eV_per_A": 0.012}, "run_times": ["structure search with the learned potential PET-MAD and D3 (184 atoms): 265 s on 16 vCPUs (AMD EPYC).", "r²SCAN+rVV10 potentials and edges of a bulk crystal in our DFT code (6 atoms): 3 s on 16 vCPUs (AMD EPYC).", "HSE06 band edges of a bulk crystal in our DFT code (6 atoms): 5 s on 16 vCPUs (Intel Xeon).", "r²SCAN+rVV10 relaxation of a slab in our DFT code, 7 runs (64 to 184 atoms): 58 to 824 s each on 16 vCPUs (Intel Xeon).", "r²SCAN+rVV10 single point of a slab in our DFT code, 3 runs (184 atoms): 298 to 430 s each on 60 vCPUs (Intel Xeon).", "r²SCAN+rVV10 single point of a slab in our DFT code, 4 runs (64 to 120 atoms): 54 to 333 s each on 16 vCPUs (AMD EPYC, Intel Xeon)."]}